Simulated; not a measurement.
{"formula": "AcSnF7", "space_group": "P2_1", "property": "electric field gradients and quadrupole couplings", "method": {"name": "r²SCAN", "program": "dft", "known_error": "In our tests on 74 crystals, 83 quadrupole couplings of various elements lay typically 10% from the measured ones, and within 25% four times in five, though small ones can be far off."}, "notes": ["The gradients are for atoms at rest. Vzz is the tensor's principal value of largest size. A site's number counts its element's sites in the structure's order.", "Spin–orbit coupling is left out, which can move the gradients at and beside Sn. In our tests it moved some heavy elements' by next to nothing, and Bi's in Bi₂Se₃ by over half.", "We haven't compared a gradient at Ac with measurement, so the known error doesn't cover it.", "The remaining notes are on the crystal's structure and ground state.", "The gap of a halide in r²SCAN is typically 25 to 35% too narrow, by our tests."], "caution": "Some of these results are doubtful; see the notes after them.", "structure": {"cell": {"a": 6.508, "b": 5.816, "c": 8.639, "beta": 101.76}, "sites": [["Ac", "2a", 0.1651, 0, 0.188], ["Sn", "2a", 0.3049, 0.0121, 0.7212], ["F", "2a", 0.07, 0.7966, 0.7158], ["F", "2a", 0.0779, 0.6473, 0.0389], ["F", "2a", 0.1101, 0.2754, 0.7059], ["F", "2a", 0.2595, -0.0012, 0.4895], ["F", "2a", 0.3523, 0.0281, 0.954], ["F", "2a", 0.4859, 0.2621, 0.2608], ["F", "2a", 0.4656, 0.7327, 0.2776]], "relaxed_in": "r²SCAN", "starting_structure": "a guess, made by putting other elements into another crystal's structure, and relaxing or resizing it with learned potentials"}, "values": {"sites": {"Ac": {"Vzz_1e21_V_per_m2": 19.1, "asymmetry": 0.79, "Vzz_axis": "at 72° to its shortest bond (to F)"}, "Sn": {"Vzz_1e21_V_per_m2": 1.08, "asymmetry": 0.59}, "F1": {"Vzz_1e21_V_per_m2": 12.4, "asymmetry": 0.06}, "F2": {"Vzz_1e21_V_per_m2": 2.66, "asymmetry": 0.81}, "F3": {"Vzz_1e21_V_per_m2": 11.9, "asymmetry": 0.03}, "F4": {"Vzz_1e21_V_per_m2": 12.7, "asymmetry": 0.04}, "F5": {"Vzz_1e21_V_per_m2": 12.0, "asymmetry": 0.05}, "F6": {"Vzz_1e21_V_per_m2": 12.4, "asymmetry": 0.06}, "F7": {"Vzz_1e21_V_per_m2": 12.0, "asymmetry": 0.06}}}, "ground_state": {"method": "r²SCAN", "program": "dft", "energy_above_hull_meV_per_atom": 0, "magnetic_order": "none"}, "notes_on_the_results": {"notes": ["Where the asymmetry is near 1, Vzz's sign and axis say little."]}, "run_times": {"this_property": ["r²SCAN single point with electric field gradients (18 atoms, 120 k-points): 29 s on 16 vCPUs (Intel Xeon)."]}}